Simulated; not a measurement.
{"material": "amorphous Al₄₉Si₄₀Sr₁₁ oxynitride with 6% N", "family": "silicate, aluminate and oxynitride glasses", "design": {"Al": 49, "Mg": 0, "Sr": 11, "La": 0, "Y": 0, "Sc": 0, "Ta": 0, "Ti": 0, "nitrogen": 6}, "nominal_atomic_percent": {"Al": 18.87, "Si": 15.4, "Sr": 4.24, "O": 57.81, "N": 3.69}, "method": "One small cell of this glass, which a learned potential quenched from the melt. r²SCAN in the DFT code relaxed the atoms without spin, in a cell whose volume the potential had set, and HSE06 was run on the result. A gap lies between a cell's highest filled and lowest empty levels at Γ, so tail and defect states count. The formation energy is from the elements' crystals and O₂ and N₂ molecules, with no correction. The quench is many orders of magnitude faster than any real melt's, and the glass has no hydrogen or pores, so a deposited film may be denser or lighter. This composition may crystallise, unmix or lose nitrogen when it is really melted.", "check_against_measurements": "None of these values has been checked against measurements.", "atoms_in_the_cell": {"Al": 15, "N": 3, "O": 46, "Si": 12, "Sr": 4}, "shows_crystalline_order": false, "formation_energy_ev_per_atom": -2.976, "r2scan_gap_ev": 3.884, "hse06_gap_ev": 4.811, "relaxation": {"converged": true, "steps": 9, "energy_change_ev": -0.111, "largest_force_left_ev_per_angstrom": 0.019}, "structure_from_the_learned_potential": {"cubic_cell_side_angstrom": 10.248, "positions_angstrom": {"Al": [[4.343, 9.526, 9.536], [8.132, 6.308, 3.87], [8.546, 2.001, 2.496], [4.467, 9.947, 6.753], [8.545, 6.055, 7.977], [6.048, 0.448, 1.942], [0.646, 7.857, 4.83], [2.943, 10.023, 4.628], [3.182, 1.772, 2.598], [2.165, 7.265, 0.318], [8.326, 0.014, 10.187], [2.523, 3.884, 0.364], [5.134, 8.184, 1.469], [5.63, 8.41, 4.206], [2.232, 2.251, 5.875]], "N": [[8.049, 2.402, 6.511], [5.119, 1.852, 2.655], [1.742, 0.789, 1.677]], "O": [[3.824, 0.893, 8.979], [2.056, 5.557, 0.598], [3.992, 3.587, 9.674], [5.214, 4.62, 2.7], [0.505, 1.71, 6.191], [3.449, 9.713, 2.862], [4.452, 7.253, 2.926], [3.328, 2.777, 7.192], [8.356, 8.536, 0.272], [8.185, 7.66, 7.323], [8.507, 6.466, 2.149], [7.363, 3.304, 2.431], [4.291, 8.931, 5.231], [6.254, 6.936, 0.866], [6.247, 3.566, 4.838], [8.566, 4.777, 4.683], [8.113, 5.97, 9.701], [5.829, 0.753, 6.687], [1.382, 2.709, 9.931], [10.24, 5.817, 7.718], [6.151, 9.139, 2.761], [7.378, 5.022, 7.006], [1.465, 6.352, 4.468], [9.073, 7.673, 4.746], [2.807, 0.269, 6.394], [2.515, 6.057, 6.938], [1.922, 3.933, 5.206], [5.527, 9.809, 0.513], [4.658, 8.762, 8.012], [7.74, 0.803, 1.465], [6.781, 8.691, 5.486], [2.667, 3.362, 2.035], [9.047, 10.014, 6.15], [0.865, 8.07, 6.545], [2.773, 1.548, 4.317], [5.855, 2.658, 8.366], [4.026, 5.626, 4.949], [3.724, 8.144, 0.297], [1.561, 7.666, 8.951], [1.38, 8.185, 1.597], [9.926, 2.593, 1.645], [7.655, 0.704, 8.708], [6.359, 6.52, 4.26], [1.333, 9.255, 3.992], [8.974, 1.526, 4.104], [10.002, 0.605, 10.079]], "Si": [[7.603, 3.932, 5.762], [6.883, 1.578, 7.58], [4.94, 5.897, 3.62], [0.673, 1.663, 0.7], [7.889, 7.061, 0.701], [1.204, 6.853, 7.605], [9.225, 1.393, 5.692], [8.275, 8.568, 5.999], [5.944, 3.193, 3.248], [2.445, 5.421, 5.415], [1.897, 9.503, 2.338], [4.18, 2.439, 8.504]], "Sr": [[5.413, 6.778, 6.924], [6.238, 4.358, 0.252], [0.949, 10.17, 7.965], [0.708, 4.562, 2.83]]}}, "structure_relaxed_by_dft": {"cubic_cell_side_angstrom": 10.248, "positions_angstrom": {"Al": [[4.356, 9.538, 9.532], [8.11, 6.315, 3.881], [8.574, 1.996, 2.506], [4.473, 9.96, 6.76], [8.544, 6.072, 7.989], [6.053, 0.437, 1.953], [0.643, 7.876, 4.81], [2.952, 10.018, 4.612], [3.186, 1.797, 2.574], [2.147, 7.263, 0.302], [8.325, 0.008, 10.202], [2.518, 3.877, 0.331], [5.088, 8.191, 1.486], [5.648, 8.425, 4.232], [2.261, 2.243, 5.857]], "N": [[8.063, 2.411, 6.526], [5.129, 1.862, 2.644], [1.804, 0.77, 1.63]], "O": [[3.857, 0.898, 8.953], [2.034, 5.548, 0.55], [4.007, 3.593, 9.666], [5.219, 4.596, 2.731], [0.52, 1.707, 6.178], [3.471, 9.662, 2.858], [4.41, 7.208, 2.891], [3.358, 2.792, 7.173], [8.323, 8.528, 0.276], [8.207, 7.687, 7.356], [8.443, 6.462, 2.154], [7.393, 3.306, 2.477], [4.295, 8.92, 5.243], [6.204, 6.936, 0.847], [6.254, 3.559, 4.872], [8.554, 4.8, 4.707], [8.093, 5.962, 9.714], [5.83, 0.769, 6.682], [1.401, 2.673, 9.917], [10.232, 5.826, 7.716], [6.16, 9.112, 2.765], [7.359, 5.044, 7.022], [1.457, 6.358, 4.46], [9.065, 7.678, 4.757], [2.823, 0.286, 6.369], [2.492, 6.066, 6.925], [1.921, 3.932, 5.187], [5.512, 9.8, 0.535], [4.643, 8.756, 8.009], [7.735, 0.822, 1.469], [6.783, 8.706, 5.522], [2.671, 3.385, 2.015], [9.036, 10.03, 6.17], [0.862, 8.087, 6.527], [2.779, 1.54, 4.284], [5.882, 2.663, 8.376], [4.012, 5.616, 4.947], [3.703, 8.155, 0.28], [1.555, 7.686, 8.932], [1.367, 8.171, 1.591], [9.965, 2.571, 1.66], [7.619, 0.688, 8.728], [6.335, 6.552, 4.273], [1.346, 9.265, 3.976], [8.981, 1.522, 4.117], [10.003, 0.584, 10.084]], "Si": [[7.606, 3.946, 5.785], [6.89, 1.574, 7.584], [4.933, 5.895, 3.625], [0.685, 1.639, 0.69], [7.833, 7.063, 0.702], [1.185, 6.875, 7.591], [9.243, 1.402, 5.698], [8.279, 8.581, 6.022], [5.967, 3.182, 3.278], [2.422, 5.42, 5.41], [1.92, 9.487, 2.318], [4.199, 2.447, 8.493]], "Sr": [[5.338, 6.76, 6.96], [6.281, 4.256, 0.298], [0.987, 10.204, 7.975], [0.74, 4.585, 2.77]]}}, "run_times": ["a learned potential's quench at 7 K/ps in LAMMPS, 4 melts to a run, 4 runs (397 to 400 atoms): 3,879 to 4,170 s each on 4 vCPUs (AMD EPYC).", "a learned potential's quench of 6 small cells in LAMMPS (78 atoms): 204 s on 4 vCPUs (AMD EPYC).", "r²SCAN relaxation, 6 runs (78 to 81 atoms): 41 to 114 s each on 16 vCPUs (AMD EPYC, Intel Xeon).", "r²SCAN single point, 6 runs (78 to 81 atoms): 5 to 19 s each on 16 vCPUs (AMD EPYC, Intel Xeon).", "HSE06 single point, 6 runs (78 to 81 atoms): 17 to 44 s each on 16 vCPUs (AMD EPYC, Intel Xeon)."]}